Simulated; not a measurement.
{"material": "Pnma TiSi(001) on Pm-3m RbAu(110)", "family": "metals on semiconductors and insulators", "design": {"substrate": "RbAu", "film": "TiSi", "fit": 1}, "method": "One abrupt interface between two stoichiometric slabs in vacuum, at 0 K, with the film strained to the substrate. Indices are on the axes of each space group's standard setting. Each crystal was relaxed beforehand in r²SCAN+rVV10 in VASP. The learned potential PET-MAD ranked its faces and endings, and with D3 chose the arrangement, and but for magnetic metals and some other magnets set the film's thinning and inner displacements and each slab's far face, which DFT holds as they are. r²SCAN+rVV10 in our DFT code (PAW, 480 eV, dipole correction) relaxed up to 6 Å on each side of the interface, and the same atoms of each slab alone, for up to three pairs of endings. The values are those of the pair with the highest work of separation less the cost of its two cuts, which is the potential's less what the bare slabs gain in DFT. Band edges are those of the unstrained bulk crystals in HSE06, plus any spin–orbit shift from r²SCAN in VASP, lined up by the atoms' potentials in each slab's middle, and followed to the interface along any field there.", "check_against_measurements": {"summary": "The barriers were compared with published measurements on 249 pairs, whatever face was measured and with a pair's two barriers related by its measured gap, and were 0.45 eV off for electrons and 0.53 for holes (root mean square), with the largest misses on wide gaps. Their differences between two substrates under one metal beat predicting none, though for electrons only narrowly without the gaps of over 5 eV, but those between two metals on one substrate didn't: they were 0.44 eV off against 0.38, though 70% of those measured at 0.2 eV or more had the right sign. The works were compared with those of 62 pairs, mostly from liquid drops on ceramics or glass and then raised by 28% (the median by which the solid metals' calculated surface energies exceed their liquids' measured surface tensions), and were 0.76 J/m² too high on average, most of all on nitrides, SiC and diamond, and their differences were worse than predicting none (1.04 against 0.54 J/m²). The dipole is unchecked. Where two metals' barriers were calculated to differ by 0.65 eV or more, the measured difference was typically a third of that, so a ranking of metals is the calculation's, and may not hold in real contacts. The 25 electron barriers that were calculated at 0.6 eV or less, with 1.5 eV or more for holes, were 0.5 eV too low on average. About a fifth of the library was added after this comparison: most of its magnets, ordered alloys and semimetals, every crystal of over 24 atoms, and those with Pr, Nd or a noble gas. Eleven electron barriers with those metals, seven of them Cr's, were then 0.77 eV off, or 0.43 without Cr on BN, which was 2.2 eV too low. Three more were stopped unfinished.", "properties": {"electron barrier": {"bar": "missed, with an error in a change of substrate of 0.63 eV, against a bar of 0.40 and 1.31 for predicting no change", "least_change_taken_as_resolved": "0.65 eV"}, "hole barrier": {"bar": "missed, with an error in a change of substrate of 0.80 eV, against a bar of 0.40 and 1.71 for predicting no change", "least_change_taken_as_resolved": "0.8 eV"}}, "failed": {"a barrier's change between two metals on one substrate": "an error of 0.44 eV, against a bar of 0.40 and 0.38 for predicting no change", "work of separation": "an error in a change of 1.04 J/m², against a bar of 0.45 and 0.54 for predicting no change"}}, "known_limit": "Against measurements of liquid metals on crystals with a gap, this method's works of separation did worse than predicting no change. They are those of ideal, clean faces, and can be many times the measured ones, above all on diamond, SiC and nitrides.", "warnings": ["Nothing tests how far the two crystals would react in time, or whether this interface could be grown. Other faces, endings or oxygen contents can give very different values."], "caution": "Some of these results are doubtful; see the notes after them.", "substrate": {"formula": "RbAu", "space_group": "Pm-3m", "lattice_lengths_A": [4.047, 4.047, 4.047], "face": "(110)", "cells_in_the_ending": 1, "outer_planes_before_relaxing": "RbAu, RbAu at 2.9 Å", "on_the_relaxed_bare_face": "each element's outermost atom lies at a depth of 0.0 Å for Rb and 0.2 Å for Au", "hse06_gap_eV": 0.18, "r2scan_rvv10_gap_without_spin_orbit_coupling_eV": 0.38, "spin_orbit_coupling_included": true, "bare_ionisation_energy_eV": 2.87, "bare_electron_affinity_eV": 2.69}, "film": {"formula": "TiSi", "space_group": "Pnma", "lattice_lengths_A": [6.5, 3.627, 4.988], "face": "(001)", "cells_in_the_ending": 1, "outer_planes_before_relaxing": "TiSi, TiSi at 1.2 Å, TiSi at 2.5 Å", "on_the_relaxed_bare_face": "each element's outermost atom lies at a depth of 0.0 Å for Si and 0.1 Å for Ti", "note": "The lattice lengths are the unstrained crystal's, and the bare levels the strained film's.", "bare_work_function_eV": 4.0}, "fit": "5 cells of TiSi(001) on 5 of RbAu(110), with [120] along [1-1-2], in 115.8 Å² and 180 atoms; the film is strained by +2.6% and −4.2% in the plane and +0.6% along its normal", "values": {"electron_barrier_eV": -0.29, "hole_barrier_eV": 0.47, "work_of_separation_J_per_m2": 1.1, "shortest_distance_across_A": 2.58, "interface_dipole_eV": 1.59}, "standard_errors": {"electron_barrier_eV": 0.29, "hole_barrier_eV": 0.29, "interface_dipole_eV": 0.29}, "definitions": {"electron_barrier_eV": "The substrate's conduction edge less the Fermi level.", "hole_barrier_eV": "The Fermi level less the substrate's valence edge.", "work_of_separation_J_per_m2": "The energy to part the interface into two relaxed slabs, with the film still strained.", "shortest_distance_across_A": "The shortest distance between an atom of the substrate and one of the film.", "interface_dipole_eV": "How far joining raises the film's levels against the substrate's, from where a common vacuum level puts them.", "standard_errors": "Rough allowances for tied endings, a field in a slab, charge in r²SCAN's bands or a semimetal's gap on the k-mesh. They aren't statistical, and leave out the method's own error."}, "search": ["the learned potential PET-MAD, with D3's dispersion, relaxed 32 placings, and has a work of separation of 1.25 J/m² for this one", "RbAu ends, before relaxing and in one cell of its face, in RbAu, RbAu at 2.9 Å", "TiSi ends, before relaxing and in one cell of its face, in TiSi, TiSi at 1.2 Å, TiSi at 2.5 Å"], "other_endings": [], "bonding": "shortest distance across 2.58 Å (Si–Au, the film's atom first); contacts within 1.17 times their covalent radii and 0.7 Å of both atoms' shortest: Si–Au 6.0 per nm² at 2.58–2.85 Å, Ti–Au 8.6 per nm² at 2.69–3.08 Å, Si–Rb 3.5 per nm² at 3.27–3.82 Å, Ti–Rb 2.6 per nm² at 3.71–3.90 Å", "structure": {"cell_A": [[-8.093, 5.723, 0.0], [-4.047, -11.445, 0.0], [0.0, 0.0, 48.0]], "symbols": "Rb Au Rb Au Rb Au Rb Au Rb Au Rb Au Rb Au Rb Au Rb Au Rb Au Rb Au Rb Au Rb Au Rb Au Rb Au Rb Au Rb Au Rb Au Rb Au Rb Au Rb Au Rb Au Rb Au Rb Au Rb Au Rb Au Rb Au Rb Au Rb Au Rb Au Rb Au Rb Au Rb Au Rb Au Rb Au Rb Au Rb Au Rb Au Rb Au Rb Au Ti Si Si Ti Ti Si Si Ti Ti Si Si Ti Ti Si Si Ti Ti Si Si Ti Ti Si Si Ti Ti Si Si Ti Ti Si Si Ti Ti Si Si Ti Ti Si Si Ti Ti Si Si Ti Ti Si Si Ti Ti Si Si Ti Ti Si Si Ti Ti Si Si Ti Ti Si Si Ti Ti Si Si Ti Ti Si Si Ti Ti Si Si Ti Ti Si Si Ti Ti Si Si Ti Ti Si Si Ti Ti Si Si Ti Ti Si Si Ti Ti Si Si Ti", "substrate_atoms": 80, "positions_from_the_learned_potential_A": [[-8.1, -2.85, 7.13], [-6.08, -5.71, 7.31], [-8.1, -5.72, 10.06], [-6.07, -2.86, 9.98], [-8.09, -2.86, 12.86], [-6.07, -5.72, 12.86], [-8.09, -5.72, 15.72], [-6.07, -2.86, 15.72], [-8.09, -2.86, 18.59], [-6.07, -5.72, 18.59], [-8.09, -5.72, 21.45], [-6.07, -2.86, 21.45], [-8.1, -2.94, 24.26], [-5.63, -5.61, 24.36], [-7.72, -6.53, 26.8], [-7.98, -3.08, 27.74], [-8.1, 2.87, 7.13], [-6.08, 0.01, 7.31], [-8.1, 0.0, 10.06], [-6.07, 2.87, 9.98], [-8.09, 2.86, 12.86], [-6.07, 0.0, 12.86], [-8.09, 0.0, 15.72], [-6.07, 2.86, 15.72], [-8.09, 2.86, 18.59], [-6.07, 0.0, 18.59], [-8.09, 0.0, 21.45], [-6.07, 2.86, 21.45], [-8.08, 2.98, 24.37], [-6.17, -0.01, 24.25], [-8.48, 0.19, 26.65], [-6.54, 2.74, 28.09], [-4.05, -2.85, 7.13], [-2.03, -5.71, 7.31], [-4.05, -5.72, 10.06], [-2.03, -2.86, 9.98], [-4.05, -2.86, 12.86], [-2.02, -5.72, 12.86], [-4.05, -5.72, 15.72], [-2.02, -2.86, 15.72], [-4.05, -2.86, 18.59], [-2.02, -5.72, 18.59], [-4.05, -5.72, 21.45], [-2.02, -2.86, 21.45], [-3.96, -2.59, 24.26], [-2.52, -5.63, 24.26], [-4.0, -4.7, 27.35], [-1.57, -1.96, 27.65], [-8.1, -8.58, 7.13], [-2.03, 0.01, 7.31], [-4.05, 0.0, 10.06], [-6.07, -8.58, 9.98], [-4.05, 2.86, 12.86], [-2.02, -0.0, 12.86], [-4.05, 0.0, 15.72], [-6.07, -8.58, 15.72], [-4.05, 2.86, 18.59], [-2.02, -0.0, 18.59], [-4.05, 0.0, 21.45], [-6.07, -8.58, 21.45], [-3.97, 2.58, 24.29], [-1.88, -0.05, 25.6], [-4.8, -0.31, 27.41], [-6.16, -9.65, 27.64], [-4.05, -8.58, 7.13], [-10.12, -5.71, 7.31], [-4.05, -11.44, 10.06], [-10.12, -2.86, 9.98], [-4.05, -8.58, 12.86], [-10.12, -5.72, 12.86], [0.0, 0.0, 15.72], [-10.12, -2.86, 15.72], [-4.05, -8.58, 18.59], [-10.12, -5.72, 18.59], [0.0, 0.0, 21.45], [-10.12, -2.86, 21.45], [-4.03, -8.65, 24.5], [-9.95, -5.87, 24.16], [-10.97, -5.24, 27.21], [-10.62, -2.12, 28.48], [-5.15, -0.69, 40.76], [-3.06, -2.08, 40.87], [-6.4, -2.69, 39.93], [-8.63, -1.29, 39.66], [-4.01, -2.26, 38.42], [-6.23, -0.87, 38.36], [-9.46, -1.44, 37.27], [-7.25, -2.83, 37.22], [-5.37, -0.73, 35.95], [-3.16, -2.13, 35.85], [-6.4, -2.71, 34.8], [-8.61, -1.31, 34.7], [-4.01, -2.26, 33.43], [-6.22, -0.87, 33.38], [-9.47, -1.43, 32.27], [-7.24, -2.84, 32.21], [-5.4, -0.73, 31.02], [-3.18, -2.13, 30.72], [-6.22, -2.67, 29.77], [-8.42, -1.3, 29.84], [-5.96, 2.75, 40.76], [-3.87, 1.36, 40.87], [-7.21, 0.74, 39.93], [-1.35, -3.58, 39.66], [-4.82, 1.17, 38.42], [-7.04, 2.57, 38.36], [-2.18, -3.73, 37.27], [-8.06, 0.6, 37.22], [-6.18, 2.7, 35.95], [-3.97, 1.3, 35.85], [-7.2, 0.73, 34.8], [-1.32, -3.6, 34.7], [-4.81, 1.16, 33.43], [-7.03, 2.56, 33.37], [-2.18, -3.72, 32.27], [-8.05, 0.61, 32.2], [-6.17, 2.69, 31.0], [-3.97, 1.28, 30.76], [-7.1, 0.76, 29.75], [-9.24, 2.21, 29.82], [-4.34, -4.12, 40.76], [-2.25, -5.51, 40.87], [-5.59, -6.13, 39.93], [-7.83, -4.72, 39.66], [-3.2, -5.7, 38.42], [-5.42, -4.3, 38.36], [-8.65, -4.87, 37.27], [-6.44, -6.27, 37.22], [-4.56, -4.17, 35.95], [-2.35, -5.57, 35.85], [-5.59, -6.14, 34.8], [-7.79, -4.74, 34.71], [-3.2, -5.69, 33.43], [-5.41, -4.3, 33.38], [-8.65, -4.88, 32.31], [-6.45, -6.27, 32.25], [-4.58, -4.19, 31.01], [-2.34, -5.53, 30.71], [-5.56, -6.13, 29.82], [-7.6, -4.69, 29.89], [-3.54, -7.55, 40.76], [-9.53, -3.22, 40.87], [-4.78, -9.56, 39.93], [-7.02, -8.15, 39.66], [-10.48, -3.41, 38.42], [-4.62, -7.73, 38.36], [-7.84, -8.3, 37.27], [-5.63, -9.7, 37.22], [-3.75, -7.6, 35.95], [-9.63, -3.28, 35.85], [-4.78, -9.57, 34.8], [-6.99, -8.18, 34.7], [-10.48, -3.4, 33.44], [-4.6, -7.73, 33.36], [-7.85, -8.31, 32.27], [-5.62, -9.7, 32.19], [-3.79, -7.55, 30.96], [-9.63, -3.29, 30.8], [-4.63, -9.49, 29.75], [-6.86, -8.18, 29.81], [-10.82, -5.27, 40.76], [-8.72, -6.66, 40.87], [-8.02, 4.17, 39.93], [-2.16, -0.14, 39.66], [-9.67, -6.84, 38.42], [-11.9, -5.44, 38.36], [-2.98, -0.29, 37.27], [-0.78, -1.69, 37.22], [-11.04, -5.31, 35.95], [-8.82, -6.71, 35.85], [-8.01, 4.16, 34.8], [-2.13, -0.17, 34.7], [-9.67, -6.85, 33.44], [-11.89, -5.44, 33.38], [-2.97, -0.31, 32.27], [-0.75, -1.69, 32.19], [-11.06, -5.29, 31.03], [-8.85, -6.69, 30.7], [-7.85, 4.24, 29.78], [-1.92, -0.13, 29.81]], "relaxed_positions_A": [[-8.1, -2.85, 7.13], [-6.08, -5.71, 7.31], [-8.1, -5.72, 10.06], [-6.07, -2.86, 9.98], [-8.09, -2.86, 12.86], [-6.07, -5.72, 12.86], [-8.09, -5.72, 15.72], [-6.07, -2.86, 15.72], [-8.09, -2.86, 18.59], [-6.07, -5.72, 18.59], [-8.09, -5.72, 21.45], [-6.07, -2.86, 21.45], [-8.07, -2.99, 24.24], [-5.6, -5.6, 24.34], [-7.74, -6.52, 26.78], [-8.09, -3.11, 27.8], [-8.1, 2.87, 7.13], [-6.08, 0.01, 7.31], [-8.1, 0.0, 10.06], [-6.07, 2.87, 9.98], [-8.09, 2.86, 12.86], [-6.07, 0.0, 12.86], [-8.09, 0.0, 15.72], [-6.07, 2.86, 15.72], [-8.09, 2.86, 18.59], [-6.07, 0.0, 18.59], [-8.09, 0.0, 21.45], [-6.07, 2.86, 21.45], [-8.06, 2.94, 24.37], [-6.11, -0.06, 24.21], [-8.46, 0.08, 26.62], [-6.73, 2.7, 28.13], [-4.05, -2.85, 7.13], [-2.03, -5.71, 7.31], [-4.05, -5.72, 10.06], [-2.03, -2.86, 9.98], [-4.05, -2.86, 12.86], [-2.02, -5.72, 12.86], [-4.05, -5.72, 15.72], [-2.02, -2.86, 15.72], [-4.05, -2.86, 18.59], [-2.02, -5.72, 18.59], [-4.05, -5.72, 21.45], [-2.02, -2.86, 21.45], [-3.9, -2.6, 24.23], [-2.45, -5.63, 24.2], [-3.95, -4.8, 27.33], [-1.52, -1.97, 27.63], [-8.1, -8.58, 7.13], [-2.03, 0.01, 7.31], [-4.05, 0.0, 10.06], [-6.07, -8.58, 9.98], [-4.05, 2.86, 12.86], [-2.02, 0.0, 12.86], [-4.05, 0.0, 15.72], [-6.07, -8.58, 15.72], [-4.05, 2.86, 18.59], [-2.02, 0.0, 18.59], [-4.05, 0.0, 21.45], [-6.07, -8.58, 21.45], [-3.98, 2.57, 24.26], [-1.89, -0.05, 25.61], [-4.75, -0.29, 27.45], [-6.13, -9.62, 27.65], [-4.05, -8.58, 7.13], [-10.12, -5.71, 7.31], [-4.05, -11.44, 10.06], [-10.12, -2.86, 9.98], [-4.05, -8.58, 12.86], [-10.12, -5.72, 12.86], [0.0, 0.0, 15.72], [-10.12, -2.86, 15.72], [-4.05, -8.58, 18.59], [-10.12, -5.72, 18.59], [0.0, 0.0, 21.45], [-10.12, -2.86, 21.45], [-4.01, -8.64, 24.54], [-9.98, -5.88, 24.1], [-11.03, -5.36, 27.18], [-10.68, -2.35, 28.56], [-5.17, -0.67, 40.83], [-3.07, -2.06, 40.94], [-6.41, -2.68, 39.99], [-8.65, -1.27, 39.72], [-4.02, -2.25, 38.48], [-6.25, -0.85, 38.43], [-9.47, -1.42, 37.34], [-7.26, -2.82, 37.28], [-5.39, -0.72, 36.01], [-3.17, -2.12, 35.91], [-6.41, -2.69, 34.86], [-8.63, -1.29, 34.75], [-4.01, -2.25, 33.47], [-6.25, -0.86, 33.43], [-9.49, -1.41, 32.32], [-7.26, -2.82, 32.25], [-5.43, -0.7, 31.07], [-3.18, -2.1, 30.73], [-6.25, -2.64, 29.77], [-8.45, -1.27, 29.89], [-5.98, 2.76, 40.83], [-3.88, 1.37, 40.94], [-7.22, 0.76, 39.99], [-1.36, -3.56, 39.72], [-4.83, 1.19, 38.48], [-7.06, 2.58, 38.43], [-2.19, -3.71, 37.34], [-8.07, 0.62, 37.28], [-6.2, 2.72, 36.01], [-3.98, 1.32, 35.91], [-7.22, 0.74, 34.86], [-1.35, -3.58, 34.74], [-4.81, 1.18, 33.48], [-7.05, 2.58, 33.4], [-2.19, -3.71, 32.3], [-8.06, 0.61, 32.26], [-6.19, 2.71, 31.01], [-3.96, 1.29, 30.78], [-7.13, 0.76, 29.79], [-9.25, 2.22, 29.82], [-4.36, -4.1, 40.83], [-2.26, -5.5, 40.94], [-5.6, -6.11, 39.99], [-7.84, -4.7, 39.72], [-3.21, -5.68, 38.48], [-5.44, -4.28, 38.43], [-8.66, -4.85, 37.34], [-6.45, -6.25, 37.28], [-4.58, -4.15, 36.01], [-2.36, -5.55, 35.91], [-5.6, -6.12, 34.86], [-7.81, -4.73, 34.77], [-3.2, -5.67, 33.48], [-5.43, -4.29, 33.43], [-8.66, -4.88, 32.36], [-6.46, -6.26, 32.29], [-4.61, -4.16, 31.06], [-2.34, -5.51, 30.72], [-5.55, -6.11, 29.85], [-7.59, -4.67, 29.94], [-3.55, -7.54, 40.83], [-9.55, -3.21, 40.94], [-4.79, -9.54, 39.99], [-7.03, -8.14, 39.72], [-10.5, -3.39, 38.48], [-4.63, -7.72, 38.43], [-7.85, -8.29, 37.34], [-5.65, -9.68, 37.28], [-3.77, -7.58, 36.01], [-9.65, -3.26, 35.91], [-4.79, -9.56, 34.86], [-7.01, -8.17, 34.74], [-10.48, -3.39, 33.49], [-4.62, -7.72, 33.41], [-7.86, -8.3, 32.3], [-5.62, -9.68, 32.21], [-3.79, -7.53, 31.03], [-9.62, -3.28, 30.84], [-4.62, -9.46, 29.73], [-6.86, -8.17, 29.83], [-10.83, -5.25, 40.83], [-8.74, -6.64, 40.94], [-8.03, 4.19, 39.99], [-2.17, -0.13, 39.72], [-9.69, -6.82, 38.48], [-11.91, -5.43, 38.43], [-3.0, -0.28, 37.34], [-0.79, -1.67, 37.28], [-11.05, -5.29, 36.01], [-8.84, -6.69, 35.91], [-8.03, 4.18, 34.86], [-2.15, -0.15, 34.75], [-9.68, -6.83, 33.48], [-11.91, -5.43, 33.43], [-2.99, -0.29, 32.33], [-0.79, -1.66, 32.25], [-11.07, -5.28, 31.08], [-8.83, -6.67, 30.72], [-7.88, 4.25, 29.83], [-1.91, -0.1, 29.87]], "largest_force_eV_per_A": 0.069}, "notes_on_the_results": {"warnings": ["The Fermi level has reached r²SCAN's own conduction band, whose carriers hold it back, so the barriers are less sure. The edges are read just behind the relaxed atoms.", "A negative barrier's size isn't reliable, since the edges were corrected after the charge had settled, and the k-mesh misses the band's extremum. It means that there is little or no barrier, and that the other is about the gap.", "The joined cell has rearranged, moving an atom of Au in RbAu by 2.1 Å, and another search could end elsewhere."]}, "run_times": ["structure search with the learned potential PET-MAD and D3 (180 atoms): 277 s on 16 vCPUs (AMD EPYC).", "r²SCAN+rVV10 potentials and edges of a bulk crystal in our DFT code (2 atoms): 3 s on 16 vCPUs (AMD EPYC).", "HSE06 band edges of a bulk crystal in our DFT code (2 atoms): 4 s on 16 vCPUs (AMD EPYC).", "r²SCAN+rVV10 relaxation of a slab in our DFT code, 3 runs (80 to 180 atoms): 35 to 1,154 s each on 16 vCPUs (AMD EPYC, Intel Xeon).", "r²SCAN+rVV10 single point of a slab in our DFT code (180 atoms): 287 s on 60 vCPUs (AMD EPYC).", "r²SCAN+rVV10 single point of a slab in our DFT code, 2 runs (80 to 100 atoms): 80 to 143 s each on 16 vCPUs (Intel Xeon)."]}